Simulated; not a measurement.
{"film": "amorphous InGaZnO₄ of low density (5.24 g/cm³)", "defect": "an added O₂ molecule", "series": "O₂ molecules in amorphous InGaZnO₄ of low density (5.24 g/cm³), from site to site", "method": "Plane-wave PAW DFT in our DFT code, at the one k-point (¼, ¼, ¼) and at the film's own fixed lattice. r²SCAN found the structures, with the middle of a smooth cutoff at 330 eV in the searches and then at 540 eV. HSE06, DD-PBE0 and HISS are single points at those structures, at 510 eV. DD-PBE0 has 1/ε∞ = 0.307 of exact exchange, by the film's calculated ε∞, and HISS is a double range-separated hybrid. An even number of electrons was relaxed without spin, and then tested for a lower magnetic state in r²SCAN, but not in the hybrids. \"HSE06, relaxed\" is no single point, but has each structure converged again in HSE06. At each charge DFT relaxed starting structures about the site. Where a first round of those gave a form of the wanted sort, with an even number of electrons, a learned potential proposed more. The lowest form of that sort was taken, which needn't be the lowest in the cell. Where hops were searched, it then settled, step by step, into any lower minimum that it reaches with its charge kept, either over less than 0.2 eV or, if that minimum is no hop away, by a way no higher than its lowest hop. The film wasn't annealed about it. The two added O stay bonded: as a molecule at 0, a superoxide at −1 and a peroxide at −2. Unlike other even forms, the molecule was relaxed with spin, as a triplet, and has to keep at least 1.4 of its spin of 2 on its own atoms. Two separate added O may lie lower, and so may the charge −4, as two oxide ions. The first starts lay within about 3.5 Å of the chosen O, and were followed wherever they relaxed to. No dispersion correction was added, which would lower a molecule's energy in the film. Its turning and rattling are treated as harmonic vibrations, which is crude in a wide void. A hop moves the defect by over 1.5 Å, or changes which anions are bonded to each other. It keeps its charge all the way, and in r²SCAN has a barrier back of at least 0.15 eV. Ways on which the charge leaves for a band weren't aimed at, and don't count. A hop may only cross the void that it's in, and leaving that can take several times as much, so the lowest doesn't show how mobile it is. It starts beside its cell's widest void, so the barriers to leaving that are probably higher than those between narrower places. Only the triplet's moves to other voids were aimed at, and at most sites only to those in which the molecule has at least 1.6 of its spin. That shuts out narrow voids, and any where it shares its spin with the film's O. A way counts if it keeps 1.4 at every minimum, though it may have less at a saddle. Splitting, or bonding to the film's O as a singlet, may be easier. A hop's barrier is r²SCAN's highest saddle over the start, with no zero-point energy or correction for images. Where it has several, those within 0.1 eV of that one were tested too, and some lower ones, as where its prefactor is large. Its rate adds the waiting time over any of them that lengthens the wait by a quarter or more in some method. An untested one may still be the slowest. A rate is along that one way, and counts no time in any minimum but the start. A hop's end may fall further. A single hop may be undone, so these aren't the activation energies of diffusion. Climbing-image nudged elastic bands (NEBs) ran towards the likeliest neighbouring minima. A saddle was sought at each hump, and any that converged was relaxed down both sides, until saddles, or NEBs with no hump, joined the two ends, or a few rounds had run. The lowest hops found are given, with each sort of end in turn. Rates are from harmonic transition-state theory with quantum modes and no thermal expansion, times Skodje and Truhlar's tunnelling factor for a parabolic barrier. A prefactor is one saddle's rate divided by exp(−barrier/kT), so it includes the zero-point energy, which the barrier leaves out. Every method's rate has r²SCAN's prefactor, in which any other mode within 15 cm⁻¹ of zero counts as 15. The modes are the whole cell's, at the lower cutoff. Structures and charges are r²SCAN's. A way that was still unjoined after a few rounds of NEBs was dropped, unless those put it under every joined hop, in which case more were run. In, Ga and Zn count as bonded to O, F or N within 2.65, 2.35 and 2.5 Å, and to Cl within 0.35 more. Two anions are bonded within 2.1 Å, or 2.3 with Cl. A metal's count of O leaves out an added O₂. Its bond to O is broken or made if it passes that length by 0.15 Å on both sides.", "film's_making": "The film is modelled by 8 cubic, periodic and stoichiometric cells of 168 atoms, with no surface and no hydrogen of their own. A learned potential cooled each from a melt, at 10 K/ps from 1,900 to 700 K, in a swollen box that it then released, which left it less dense, with wider voids. r²SCAN relaxed the cells to zero pressure, though a cube keeps a shear stress of about 1 GPa, and aged them: it put a vacancy (neutral, and +2) or a proton at each O, or a hydride beside each metal atom, relaxed, undid that and relaxed again, and kept any form that was over 0.04 eV lower with no O–O or metal–metal bond. A wider search can still find lower ones. A sputtered or ALD film isn't made so, and its structure may differ.", "known_errors": "At 14 sites of seven such defects in two compositions, r²SCAN's search was repeated with about twice the starts and paths. Two, of F and Cl in an O's place, found lower starts and hadn't ended. Of the others' 14 lowest barriers, eight stayed within 0.05 eV, and six fell, by 3 to 23%, so a lower hop is often missed. Converged again in cells four times as large, in r²SCAN at the lower cutoff, 13 barriers moved by 0.06 eV (root mean square; 4% of their mean), and one of them by about 20%. Another, which moves 26 atoms, didn't converge there. At the same structures, 94 r²SCAN barriers, none of them O₂'s, differed in VASP by 0.05 eV (root mean square; 4% of their mean), and the oxide ion's by 9%. Against the RPA at the same structures, 131 barriers of F, Cl, N₂ and the oxide ion differed by 8% in r²SCAN, 4% in HSE06, 5% in DD-PBE0 and 14% in HISS (root mean squares, over their mean of 1.3 eV). These defects' prefactors weren't tested, and nor was the harmonic approximation.", "lab_check": "We know of no measured barrier or rate that is surely this defect's, so these values are unchecked.", "cell": {"atoms": "In24 Ga24 Zn24 O96", "side_Å": 13.34, "film's_density_g/cm³": 5.24}, "site": "cell 8, site 122, an O that was chosen beside its cell's widest void", "charges": [{"charge": "0", "start": {"it_is": "a triplet O₂ molecule", "bonds": ["O–O at 1.205 Å"], "its_anions": [{"atom": "O", "its_metals_(and_how_many_O_each_has)": "none", "Bader_charge_e": -0.03, "spin": 0.95}, {"atom": "O", "its_metals_(and_how_many_O_each_has)": "none", "Bader_charge_e": -0.03, "spin": 0.97}]}, "other_charges'_lowest_forms,_with_electrons_at_the_conduction_edge": {"−1": {"away_Å": 5.5, "over_this_start,_with_that_move_but_no_barrier_eV": {"r²SCAN": 0.08, "HSE06": -0.01, "DD-PBE0": -0.55, "HISS": -0.47, "HSE06, relaxed": -0.07}}, "−2": {"away_Å": 5.3, "over_this_start,_with_that_move_but_no_barrier_eV": {"r²SCAN": 0.04, "HSE06": -0.2, "DD-PBE0": -1.21, "HISS": -0.95, "HSE06, relaxed": -0.28}}}, "search": "12 relaxations at neighbouring places, 8 NEBs and 6 saddles, some of which may be the same", "hops": [{"hop": "O₂ moves to another place", "its_move_Å": 8.39, "saddles_on_the_way": 1, "film's_change": {"furthest_move": "O by 9.22 Å", "move_over_0.5_Å": "4 O", "bonds_broken": "1 In–O and 1 Zn–O", "bonds_made": "2 In–O and 1 Ga–O"}, "saddle": {"its_unstable_mode_moves_most": "O", "bonds": ["O–O at 1.224 Å"], "its_anions": [{"atom": "O", "its_metals_(and_how_many_O_each_has)": "Zn at 2.39 Å (3 O)", "Bader_charge_e": -0.04, "spin": 0.93}, {"atom": "O", "its_metals_(and_how_many_O_each_has)": "Zn at 2.33 Å (4 O)", "Bader_charge_e": -0.1, "spin": 0.86}], "moving_O's_metals": "Zn at 2.39 Å (3 O)", "atoms_within_3.5_Å_of_the_moving_O_xyz": "O 0.00 0.00 0.00; O 0.47 0.60 0.96; Zn 1.03 1.69 -1.33; O -0.02 0.71 -2.55; O 1.81 -1.83 0.70; O -1.14 -1.18 2.16; O -2.36 1.29 0.60; Ga 0.64 -1.77 2.12; Zn -0.92 2.41 1.45; O 0.28 3.10 -0.23; O 2.72 1.44 -0.52; Ga -2.70 -0.14 1.61; In 3.31 -0.63 -0.12", "imaginary_wavenumber_cm⁻¹": 33}, "end": {"it_is": "a triplet O₂ molecule", "bonds": ["O–O at 1.208 Å"], "its_anions": [{"atom": "O", "its_metals_(and_how_many_O_each_has)": "none", "Bader_charge_e": 0.02, "spin": 0.99}, {"atom": "O", "its_metals_(and_how_many_O_each_has)": "Zn at 2.46 Å (3 O)", "Bader_charge_e": -0.07, "spin": 0.91}]}, "end_over_the_start_eV": {"r²SCAN": 0.88, "HSE06": 0.97, "DD-PBE0": 1.0, "HISS": 1.11, "HSE06, relaxed": 0.96}, "barrier_eV": {"r²SCAN": 1.77, "HSE06": 2.04, "DD-PBE0": 2.07, "HISS": 2.19, "HSE06, relaxed": 2.02}, "barrier's_range_across_methods": {"eV": 0.42, "percent_of_their_mean": 21}, "zero-point_change_eV": -0.02, "rates": {"100 °C": {"prefactor_THz": 11.0, "log10_of_the_rate_per_second": {"r²SCAN": -10.9, "HSE06": -14.5, "DD-PBE0": -14.9, "HISS": -16.5, "HSE06, relaxed": -14.3}, "range_in_decades": 5.6}, "250 °C": {"prefactor_THz": 9.3, "log10_of_the_rate_per_second": {"r²SCAN": -4.1, "HSE06": -6.7, "DD-PBE0": -7.0, "HISS": -8.1, "HSE06, relaxed": -6.5}, "range_in_decades": 4.0}, "400 °C": {"prefactor_THz": 8.7, "log10_of_the_rate_per_second": {"r²SCAN": -0.3, "HSE06": -2.3, "DD-PBE0": -2.6, "HISS": -3.5, "HSE06, relaxed": -2.2}, "range_in_decades": 3.1}}}], "notes": ["In r²SCAN, HSE06, DD-PBE0, HISS and relaxed HSE06, another charge's lowest form lies under the top of every hop that was found, so it may sooner change its charge in a film that has free electrons. Doing so in place may take more."]}], "note_on_the_runs": "A run of rough relaxations has up to four, with the time of all and the steps of the longest.", "run_times": ["rough r²SCAN relaxations of a search, in our DFT code, 3 runs (170 atoms): 1,789 to 4,352 s each on 8 vCPUs (Intel Xeon).", "rough r²SCAN bands, with their saddles and descents, in our DFT code, 8 runs (170 atoms): 200 to 6,152 s each on 8 vCPUs (AMD EPYC, Intel Xeon).", "r²SCAN saddle search and single point, in our DFT code (170 atoms): 1,435 s on 16 vCPUs (AMD EPYC).", "single points in HSE06, DD-PBE0, HISS, with the search for lower states, in our DFT code, 2 runs (170 atoms): 158 to 287 s each on one H100.", "HSE06 saddle search and single point, in our DFT code (170 atoms): 200 s on one H100.", "r²SCAN relaxation and single point, in our DFT code (170 atoms): 229 s on 16 vCPUs (AMD EPYC).", "HSE06 relaxation and single point, in our DFT code (170 atoms): 83 s on one H100.", "the whole cell's rough r²SCAN force constants, by finite differences, in our DFT code, 2 runs (170 atoms): 359 to 376 s each on one H100."]}